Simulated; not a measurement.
{"property": "local vibrational modes of a defect", "host": "monoclinic HfO₂", "formula": "HfO2", "defect": "B on a site of Hf", "symbol": "B_Hf", "charge": "-1", "space_group_of_the_host": "P2_1/c", "series": ["Local modes of an atom on a site of Hf in monoclinic HfO₂", "Local modes of B_Hf in monoclinic HfO₂, by charge", "Local modes of B_Hf(-1) across hosts"], "method": "Every value is calculated by DFT, and not measured, in the plane-wave PAW program VASP 6.6.1, and is in the meta-GGA r²SCAN unless it's under another method's name. The cell has 96 sites, on the lattice of r²SCAN in our DFT code, with one mean-value k-point, a cutoff of 500 eV and the PAW files B_GW, Hf_sv_GW and O_GW_new. Its charge has a uniform background, and its forces no correction for that. Each run began with a rough one in PBEsol, from neutral atoms, whose mismatch in charge can set off a BRMIX warning there. The form and spin that it starts from were the lowest at this charge in HSE06, in a search of many sites, shapes and spins in our DFT code, in which this charge is stable for some Fermi levels. That leaves out states whose carrier spreads into the host's bands. Such a search misses a lower form in about 4% of cases. r²SCAN relaxed that start, and moved the light atom (B#1) by ±0.02 Å along three axes. The other force constants began as the perfect supercell's in r²SCAN, with guessed springs for new bonds. Those that a local mode needs were then calculated, by further moves along it, until at least 95% of it lay along calculated moves. That analysis is by our own code. To compare methods, the screened hybrid HSE06 and the GGAs PBEsol and RPBE were each set to relax the defect in that cell, and to move it there along the highest of those modes, up to three (only the highest of a degenerate set), allowing for a small change in their shape. All keep that one lattice. Each method's own would change its values. There is no dispersion term, spin–orbit coupling, temperature or zero-point expansion of the lattice.", "lab_check": "For modes of heavier atoms, r²SCAN passed a check against 45 measured lines in semiconductors, with none in an oxide. It found no mode for one. Its harmonic values of the rest were 2.0% off on average and 9% at worst, and its changes between defects in one host were 8% off, with the right sign in 269 of the 270 that were over 3%. HSE06 was about 2% off, and PBEsol and RPBE 3 to 4% too low. Over both H and heavier atoms, 45 isotope shifts were 4.6% off. Most of the measured lines were read in abstracts, reviews and tables, and no mode in a gap of the host's bands was among them.", "known_error": "In 95 defects in oxides, nitrides and other crystals with wide gaps, a cell of about twice this size changed local modes by 0.5% on average and 2.6% at most, but for one that relaxed otherwise. A 2×2×2 k-mesh changed those of about 120 defects by 0.2% on average and 3% at most. Harder PAW files at 950 eV changed 115 defects' modes by 0.5% on average and 7% at most. Moving every atom changed three defects' by at most 0.2%. A mode near a band's edge can count as local in one cell and not in another, and one can be missed if it's weakly localised, above all in a gap, or if it lies mostly on a displaced neighbour. Under 1,000 cm⁻¹ HSE06's values, which come from its forces, are now and then rough. ", "definitions": "A local mode here lies outside the perfect crystal's phonon bands (over 1% above their top, or in a gap and 2.5% clear of them), and has at least 30% of its kinetic energy on the light atoms and their neighbours. The defect's other atoms may have modes of their own, which are given apart, and only where they were calculated and lie over 2% above the bands. The point group is that of the atoms within about 3 Å of the defect, to 0.05 Å. Modes that it makes degenerate are given as one, at their mean, since the cell's shape and its k-points can split them, and can lower the point group too. Wavenumbers are harmonic unless they're called anharmonic, and are for each element's commonest isotope. Whether a mode shows in infrared absorption or Raman scattering isn't calculated. A light atom's force constants and own wavenumbers are with every other atom held, along its three principal axes, and aren't lines of a spectrum. Its quartiles are those of the wavenumbers among which its kinetic energy along that axis is shared once all atoms move. Inside the host's bands these are rough, since they rest mostly on the perfect crystal's force constants, and are no sharp lines. A small v is a vacancy.", "structure_in_r²SCAN": {"shape": "One B lies between the sites, with 3 O at 1.36 to 1.40 Å and 1 Hf at 2.55 Å. A 7-fold site of Hf is empty, 1.27 Å from the B.", "point_group": "C1", "atoms_Å": {"B#1": "0.000 0.000 0.000", "O#2": "0.058 -0.976 -0.952", "O#3": "0.612 1.232 -0.086", "O#4": "-0.307 -0.328 1.326", "Hf#5": "1.370 0.873 1.965"}, "largest_force_left_eV/Å": 0.006}, "electrons_in_r²SCAN": {"net_spin_μB": 0, "least_gap_within_one_spin_at_the_k_point_eV": 4.79, "energies_of_other_net_spins_above_it_unrelaxed_eV": {"2 μB": 4.82}}, "top_of_the_host's_phonon_bands_in_r²SCAN": "820 cm⁻¹, from the force constants of a perfect cell of 144 sites. Those lack the long-range field of the longest longitudinal optical waves, which may lie higher, or in a gap. Without that field a gap among the optical bands can also close, and a mode in it then isn't listed.", "local_modes": [{"r²SCAN_wavenumber_cm⁻¹": 1289, "degeneracy": 1, "lies": "57% above the host's phonon bands", "shares_of_its_kinetic_energy": {"B#1": 0.74, "O#2": 0.18, "O#3": 0.06}, "moves_for_a_longest_of_1": {"B#1": "0.15 0.77 0.62", "O#2": "-0.01 -0.28 -0.29", "O#3": "-0.09 -0.22 0.01", "O#4": "0.01 -0.01 -0.10"}, "changes_of_bonds_with_those_moves": {"B#1–O#2": 1.38, "B#1–O#3": -0.96, "B#1–O#4": -0.47, "B#1–Hf#5": -0.83}, "isotopes_in_r²SCAN": [{"change": "¹⁰B in place of ¹¹B at B#1", "wavenumber_cm⁻¹": 1336, "shift_cm⁻¹": 46.6}, {"change": "¹⁸O in place of ¹⁶O at O#2", "wavenumber_cm⁻¹": 1277, "shift_cm⁻¹": -12.0}], "by_method_cm⁻¹": {"r²SCAN": 1289, "HSE06": 1312, "PBEsol": 1274, "RPBE": 1278}, "methods'_range_as_%_of_their_mean": 2.9}, {"r²SCAN_wavenumber_cm⁻¹": 1139, "degeneracy": 1, "lies": "39% above the host's phonon bands", "shares_of_its_kinetic_energy": {"B#1": 0.67, "O#3": 0.17, "O#4": 0.11, "O#2": 0.03}, "moves_for_a_longest_of_1": {"B#1": "0.40 0.52 -0.76", "O#2": "-0.02 0.07 0.15", "O#3": "-0.17 -0.36 0.10", "O#4": "-0.12 -0.12 0.29"}, "changes_of_bonds_with_those_moves": {"B#1–O#2": -0.33, "B#1–O#3": -1.09, "B#1–O#4": 1.26, "B#1–Hf#5": 0.2}, "isotopes_in_r²SCAN": [{"change": "¹⁰B in place of ¹¹B at B#1", "wavenumber_cm⁻¹": 1177, "shift_cm⁻¹": 37.9}], "by_method_cm⁻¹": {"r²SCAN": 1139, "HSE06": 1168, "PBEsol": 1131, "RPBE": 1134}, "methods'_range_as_%_of_their_mean": 3.2}, {"r²SCAN_wavenumber_cm⁻¹": 967, "degeneracy": 1, "lies": "18% above the host's phonon bands", "motion": "It's mostly a motion of other atoms, with under a tenth of its kinetic energy on B#1.", "shares_of_its_kinetic_energy": {"O#4": 0.38, "O#3": 0.31, "O#2": 0.27, "B#1": 0.03}, "moves_for_a_longest_of_1": {"B#1": "-0.14 0.17 -0.26", "O#2": "0.06 -0.60 -0.57", "O#3": "0.43 0.78 -0.13", "O#4": "-0.34 -0.37 0.87"}, "changes_of_bonds_with_those_moves": {"B#1–O#2": 0.78, "B#1–O#3": 0.79, "B#1–O#4": 1.24, "B#1–Hf#5": 0.21}, "isotopes_in_r²SCAN": [{"change": "¹⁰B in place of ¹¹B at B#1", "wavenumber_cm⁻¹": 968, "shift_cm⁻¹": 1.4}], "by_method_cm⁻¹": {"r²SCAN": 967, "HSE06": 977, "PBEsol": 947, "RPBE": 955}, "methods'_range_as_%_of_their_mean": 3.1}], "light_atoms_in_r²SCAN": [{"atom": "B#1", "neighbours_Å": {"O#2": 1.365, "O#3": 1.379, "O#4": 1.4, "Hf#5": 2.549}, "principal_axes": [{"axis": "0.16 0.75 0.64", "force_constant_eV/Å²": 52.4, "own_wavenumber_cm⁻¹": 1137, "quartiles_cm⁻¹": [760, 1290, 1290]}, {"axis": "0.39 0.55 -0.74", "force_constant_eV/Å²": 38.3, "own_wavenumber_cm⁻¹": 973, "quartiles_cm⁻¹": [540, 1140, 1140]}, {"axis": "0.91 -0.36 0.20", "force_constant_eV/Å²": 16.4, "own_wavenumber_cm⁻¹": 637, "quartiles_cm⁻¹": [490, 670, 740]}]}], "bonds_by_method_Å": {"mean from B#1 to O#2, O#3 and O#4": {"r²SCAN": 1.381, "HSE06": 1.378, "PBEsol": 1.387, "RPBE": 1.387}}, "host_crystal": {"primitive_cell_Å": ["5.1136 0.0000 -0.0068", "0.0000 5.1816 0.0000", "-0.8647 0.0000 5.2237"], "supercell_matrices": {"96 sites": [[0, 0, -2], [2, 0, 1], [-1, -2, 0]]}}, "run_times": ["r²SCAN relaxation, force constants and local modes, in VASP, in the small cell (96 atoms): 3,868 s on 16 vCPUs (Intel Xeon).", "HSE06 relaxation and displacements, in VASP, in the small cell (96 atoms): 7,293 s on 32 vCPUs (AMD EPYC).", "PBEsol relaxation and displacements, in VASP, in the small cell (96 atoms): 1,380 s on 16 vCPUs (AMD EPYC).", "RPBE relaxation and displacements, in VASP, in the small cell (96 atoms): 1,183 s on 16 vCPUs (Intel Xeon).", "r²SCAN single point at another spin, in VASP, in the small cell (96 atoms): 201 s on 32 vCPUs (Intel Xeon)."]}